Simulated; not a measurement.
{"series": "Ordered monolayers: R = octyl; α-quartz SiO₂(0001) with 9.7 geminal silanols per nm²; 3.25 molecules per nm²", "what_changes": "the head", "about": "These values are gathered from the members' own records, and the series may have further members that aren't given here. A pair of members is compared in the methods that have both. The methods disagree on it if two put it in opposite orders, each by more than any stated margin, and it's otherwise too close to tell if one is within that margin. Signs are counted likewise. A percentage is null where the mean size is within the margin. Agreement between methods doesn't show that they're right.", "quantities": [{"quantity": "the energy of the equation, per molecule, in eV", "methods_and_checks": ["Plane-wave PAW DFT in VASP 6.6.1, at 0 K with no vibrations. rev-vdW-DF2 relaxed the structures, and r²SCAN+rVV10, optB88-vdW and BEEF-vdW are single points on those. These calculations missed our marks against measured monolayers, as their changes of work function are off by 69 to 87%, mostly too negative, and their energies are unchecked. A second, harder search of 55 random layers found a packing over 0.1 eV lower for 3 of them, by up to 0.3 eV (16%). It moved their changes of work function, which depend strongly on the packing, by about 0.14 eV (12%) on average, and by up to 1.6 eV."], "members": [{"member": "O–H* + R–Si(OH)₃ → O–Si(OH)₂R* + H₂O", "rev-vdW-DF2": -0.99, "r²SCAN+rVV10": -1.02, "optB88-vdW": -1.29, "BEEF-vdW": -0.73}, {"member": "O–H* + R–SiMe₂(NMe₂) → O–SiMe₂R* + HNMe₂", "note": "This layer is overcrowded: in rev-vdW-DF2 that of 2.44 per nm², at -0.95 eV a molecule, is lower even per area.", "rev-vdW-DF2": -0.67, "r²SCAN+rVV10": -0.78, "optB88-vdW": -1.07, "BEEF-vdW": -0.39}], "agreement": {"margin": 0.1, "all methods": {"on_each_member's_sign": {"agree": 2, "disagree": 0}, "on_each_pair's_order": {"agree": 1, "disagree": 0}}, "r²SCAN+rVV10 against rev-vdW-DF2": {"on_each_member's_sign": {"agree": 2, "disagree": 0}, "on_each_pair's_order": {"agree": 1, "disagree": 0}, "mean_difference": -0.07, "mean_absolute_difference_as_percent_of_the_mean_size": 8.4, "mean_absolute_difference_in_changes_between_members_as_percent_of_their_mean_size": 25.0}, "optB88-vdW against rev-vdW-DF2": {"on_each_member's_sign": {"agree": 2, "disagree": 0}, "on_each_pair's_order": {"agree": 1, "disagree": 0}, "mean_difference": -0.35, "mean_absolute_difference_as_percent_of_the_mean_size": 42.2, "mean_absolute_difference_in_changes_between_members_as_percent_of_their_mean_size": 31.2}, "BEEF-vdW against rev-vdW-DF2": {"on_each_member's_sign": {"agree": 2, "disagree": 0}, "on_each_pair's_order": {"agree": 1, "disagree": 0}, "mean_difference": 0.27, "mean_absolute_difference_as_percent_of_the_mean_size": 32.5, "mean_absolute_difference_in_changes_between_members_as_percent_of_their_mean_size": 6.3}}}, {"quantity": "the change of work function, in eV", "methods_and_checks": ["Plane-wave PAW DFT in VASP 6.6.1, at 0 K with no vibrations. rev-vdW-DF2 relaxed the structures, and r²SCAN+rVV10, optB88-vdW and BEEF-vdW are single points on those. These calculations missed our marks against measured monolayers, as their changes of work function are off by 69 to 87%, mostly too negative, and their energies are unchecked. A second, harder search of 55 random layers found a packing over 0.1 eV lower for 3 of them, by up to 0.3 eV (16%). It moved their changes of work function, which depend strongly on the packing, by about 0.14 eV (12%) on average, and by up to 1.6 eV."], "members": [{"member": "O–H* + R–Si(OH)₃ → O–Si(OH)₂R* + H₂O", "rev-vdW-DF2": -0.4, "r²SCAN+rVV10": -0.38, "optB88-vdW": -0.4, "BEEF-vdW": -0.39}, {"member": "O–H* + R–SiMe₂(NMe₂) → O–SiMe₂R* + HNMe₂", "note": "This layer is overcrowded: in rev-vdW-DF2 that of 2.44 per nm², at -0.95 eV a molecule, is lower even per area.", "rev-vdW-DF2": -1.41, "r²SCAN+rVV10": -1.4, "optB88-vdW": -1.41, "BEEF-vdW": -1.4}], "agreement": {"margin": 0.3, "all methods": {"on_each_member's_sign": {"agree": 2, "disagree": 0}, "on_each_pair's_order": {"agree": 1, "disagree": 0}}, "r²SCAN+rVV10 against rev-vdW-DF2": {"on_each_member's_sign": {"agree": 2, "disagree": 0}, "on_each_pair's_order": {"agree": 1, "disagree": 0}, "mean_difference": 0.015, "mean_absolute_difference_as_percent_of_the_mean_size": 1.7, "mean_absolute_difference_in_changes_between_members_as_percent_of_their_mean_size": 1.0}, "optB88-vdW against rev-vdW-DF2": {"on_each_member's_sign": {"agree": 2, "disagree": 0}, "on_each_pair's_order": {"agree": 1, "disagree": 0}, "mean_difference": 0.0, "mean_absolute_difference_as_percent_of_the_mean_size": 0.0, "mean_absolute_difference_in_changes_between_members_as_percent_of_their_mean_size": 0.0}, "BEEF-vdW against rev-vdW-DF2": {"on_each_member's_sign": {"agree": 2, "disagree": 0}, "on_each_pair's_order": {"agree": 1, "disagree": 0}, "mean_difference": 0.01, "mean_absolute_difference_as_percent_of_the_mean_size": 1.1, "mean_absolute_difference_in_changes_between_members_as_percent_of_their_mean_size": 0.0}}}]}